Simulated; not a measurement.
{"formula": "Ba2ZrTe2S2", "space_group": "I4/mmm", "property": "infrared spectrum", "method": {"name": "r²SCAN+rVV10, from the harmonic vibrations at Γ and the Born charges, with the response to a field in r²SCAN", "program": "dft", "known_error": "In our tests of r²SCAN on 200 measured infrared and Raman lines of 41 crystals, half of the frequencies were within 1.6% and nine in ten within 7%, soft ones worst, but no intensity was compared with a measurement."}, "notes": ["By symmetry, the optical modes are 2A1g + 2Eg, seen in Raman spectra alone; 3A2u + 4Eu, seen in infrared spectra alone; and B2u, seen in neither.", "Only a few kinds of bond are examined in naming a mode's motion, so it may also stretch others.", "The lines are at their harmonic, transverse frequencies. Stability away from Γ wasn't calculated. Intensities are areas, averaged over directions and for a mole of the formula as it's written. A relative one has the largest as 100, and is null where symmetry forbids the line. Brackets give the direction of the field that is absorbed. Only the main shares of the kinetic energy are given.", "The remaining notes are on the crystal's structure and ground state.", "With spin–orbit coupling a gap in r²SCAN+rVV10 is usually too narrow, so it needn't be nearer the real one than the gap without."], "caution": "Some of these results are doubtful; see the notes after them.", "values": {"infrared_active_lines": 7, "strongest_line_cm-1": null}, "structure": {"cell": {"a": 5.026, "c": 17.404}, "sites": [["Ba", "4e", 0, 0, 0.3692], ["Zr", "2a", 0, 0, 0], ["Te", "4e", 0, 0, 0.1684], ["S", "4c", 0, 0.5, 0]], "relaxed_in": "r²SCAN+rVV10", "starting_structure": "a guess, made by putting other elements into another crystal's structure, and relaxing or resizing it with learned potentials"}, "ground_state": {"method": "r²SCAN+rVV10", "program": "dft", "energy_above_hull_meV_per_atom": 0, "magnetic_order": "none"}, "notes_on_the_results": {"notes": ["In r²SCAN+rVV10 the least direct gap is only 0.23 eV, under our limit of 0.3 eV, below which the response to a field may not be converged. So the spectrum's numbers are only as calculated, and none but the number of lines counts as a value.", "The Born charges, as means over directions and each element's atoms, are 2.66 for Ba, 7.40 for Zr, −2.85 for Te and −3.50 for S. A line's dipole needn't follow from the mean Born charges, since their principal values run from −3.83 to −2.36 for Te and from −6.68 to −1.74 for S.", "The highest longitudinal wave lies at 386 cm⁻¹.", "Spin–orbit coupling closes the gap in r²SCAN+rVV10, so these values, which leave it out, may be far off.", "The remaining notes are on the crystal's structure and ground state.", "In r²SCAN+rVV10, a gap as narrow as this crystal's is often half the real one, or less."]}, "run_times": {"this_property": ["r²SCAN+rVV10 finite-difference Γ-point phonons with their ground state (7 atoms, 243 k-points): 45 s on 16 vCPUs (AMD EPYC).", "r²SCAN DFPT permittivity and Born charges with their ground state (7 atoms, 243 k-points, further k-points of its own for the field's response): 35 s on 16 vCPUs (AMD EPYC).", "Together these used 21 vCPU-minutes."]}}